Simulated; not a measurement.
{"property": "nucleation of a metal on a surface: a small cluster, flat against heaped", "metal": "Ti", "atoms": 2, "substrate": "Cu(111)", "series": ["Ti clusters on Cu(111), by the number of atoms", "Clusters of 2 atoms on Cu(111), by the metal", "Clusters of 2 Ti atoms, by the substrate"], "slab": "The slab was cut from the bulk crystal, and its lowest 32 atoms are held. Its cell has 64 atoms.", "method": "Plane-wave PAW DFT, with a dipole correction, a 3×3 k-mesh and 0.15 eV of Gaussian smearing, from which the energies are extrapolated to none. r²SCAN+rVV10 (cutoff 450 eV) chose the structures. RPBE (420 eV) and PBEsol (420 eV) relaxed those again wherever they give a value, with no wider search. Each of these has its own lattice constant. In the DFT code each final energy had a search for lower electronic states with collinear spins, which doesn't try every magnetic order. There is no spin–orbit, zero-point or thermal term, and no vibrations were calculated. The free atom is in each method's lowest state, which needn't be the real atom's.", "search": "The learned potentials PET-MAD-S v1.6.0 and PET-OMat-S v1.0.0 (with D3) relaxed 200 random, grown and altered starts, and any that split or came within 4.3 Å of its periodic image was dropped. r²SCAN+rVV10 at 450 eV on a 2×2 k-mesh shifted off Γ began to relax 4 of their low structures, and went on with 2, of which 2 had the full settings. A potential also chose some of the relaxations' steps, but every structure here ends on DFT's own forces (at most 0.06 eV/Å, or 0.08 in the other relaxed methods).", "definitions": "A cluster is heaped if an atom sits on top of others, or stands over 1.2 Å above one and clearly further from the slab, so an upright one counts. Any other is called flat, and can be tilted, puckered or even three-dimensional. Either may be a saddle. One under which a bond of the slab has parted counts apart, as reacted. Reactions, alloying and defects weren't searched for. But for their difference, the energies are of the lower of flat and heaped, and a positive binding is a gain.", "known_errors": "This method missed our own marks against measurements. In r²SCAN+rVV10, dimers' binding on metals had a median error of 47% (0.09 eV; always guessing the measured median gives 34%), too strong in 6 of 14, with the right sign in 10 of 11 changes over 0.1 eV. Lone atoms' binding, nearly all on metals, had a median error of 26% (0.53 eV; always guessing the measured median gives 15%), too strong in 21 of 26, with the right sign in 48 of 62 changes over 0.1 eV. Whether the flat cluster of six is the lower gave the observed wetting in 50 of 59 pairs, and wrongly said 'wets' in 9 and 'does not wet' in 0, while guessing that metals alone are wetted gets 50. No nitride, silica or passivated face was among these. A search of twice the effort from another seed, on 25 random pairs of this sort, ended over 0.1 eV lower for 8 of 129 structures and as much higher for 1 (by at most 1.2 eV, or 11% of that one's binding against free atoms). It found 6 forms that the first hadn't, and missed 3. With a denser mesh (and a metal one layer thicker) or a wider sheet, the binding per atom of 12 clusters of four against free atoms moved by at most 0.09 eV (2%). Heaped less flat moved by at most 0.11 eV (10% of its mean size), but for one case whose new search missed the lowest heap, by 2.0 eV.", "energies_eV": {"binding per atom, against lone adatoms": {"r²SCAN+rVV10": 0.14, "RPBE": 0.37, "PBEsol": 0.49}, "binding of the last atom, against a lone adatom": {"r²SCAN+rVV10": 0.27, "RPBE": 0.74, "PBEsol": 0.98}, "energy per atom over the bulk metal": {"r²SCAN+rVV10": 1.34, "RPBE": 1.5, "PBEsol": 1.49}, "binding per atom, against free atoms": {"r²SCAN+rVV10": 3.54, "RPBE": 3.32, "PBEsol": 4.33}}, "agreement_on_the_sign": {"binding per atom, against lone adatoms": "all 3 methods agree"}, "forms_not_found": {"heaped": "Of the heaped structures that r²SCAN+rVV10 followed, 1 became flat."}, "structures_in_r²SCAN+rVV10": {"surface_cell_ang": [[10.07, 0.0], [5.04, 8.72]], "flat": {"shape": "a line", "raised_atoms": 0, "distances_between_neighbours_ang": [2.55], "each_atom's_nearest_in_the_slab_ang": ["Cu 2.49, Cu 2.49, Cu 2.83", "Cu 2.53, Cu 2.53, Cu 2.59"], "heights_over_the_clean_slab's_highest_atom_but_H_ang": [2.01, 2.02], "largest_move_of_a_slab_atom_but_H_ang": 0.16, "bader_charge_e": 1.5, "atoms'_Hirshfeld_moments_muB": [2.2, 2.2], "moment_of_the_cell_muB": 4.9, "work_function_eV": 3.51, "binding_within_the_cluster_lifted_off_and_frozen_eV": 1.43, "binding_of_that_frozen_cluster_to_the_slab_eV": 5.65, "distance_to_its_periodic_image_ang": 7.7, "atoms_from_its_middle_ang": ["Ti -0.97 0.82 0.00", "Ti 0.97 -0.82 0.00"], "nearest_slab_atoms_ang": ["Cu -1.53 2.03 -2.10", "Cu -0.25 -0.24 -2.14", "Cu 2.32 -0.20 -2.05", "Cu 1.03 -2.42 -2.03", "Cu -2.75 -0.19 -1.96", "Cu 0.99 1.92 -1.86"]}}, "lone_adatom": {"binding_against_the_free_atom_eV": {"r²SCAN+rVV10": 3.4, "RPBE": 2.95, "PBEsol": 3.84}, "in_r²SCAN+rVV10": {"each_atom's_nearest_in_the_slab_ang": ["Cu 2.43, Cu 2.43, Cu 2.63"], "heights_over_the_clean_slab's_highest_atom_but_H_ang": [1.92], "largest_move_of_a_slab_atom_but_H_ang": 0.11, "bader_charge_e": 0.97, "atoms'_Hirshfeld_moments_muB": [1.9], "moment_of_the_cell_muB": 2.2, "work_function_eV": 3.72}}, "free_atom's_unpaired_electrons": {"r²SCAN+rVV10": 4.0, "RPBE": 3.7, "PBEsol": 4.0}, "bulk_metal_cohesive_energy_eV": {"r²SCAN+rVV10": 4.87, "RPBE": 4.81, "PBEsol": 5.82}, "clean_slab_in_r²SCAN+rVV10": {"work_function_eV": 4.93}, "run_times": ["search for a cluster's structures on the learned potential PET-MAD-S v1.6.0, 2 runs (65 to 66 atoms): 121 to 298 s each on 8 vCPUs (AMD EPYC, Intel Xeon).", "search for a cluster's structures on the learned potential PET-OMat-S v1.0.0, 2 runs (65 to 66 atoms): 58 to 177 s each on 8 vCPUs (AMD EPYC, Intel Xeon).", "r²SCAN+rVV10 points of a first look at a cluster (first steps chosen on PET-MAD-S v1.6.0, corrected to them), in the DFT code, 5 runs (65 to 66 atoms): 175 to 473 s each on 8 vCPUs (AMD EPYC, Intel Xeon).", "r²SCAN+rVV10 points of a first look at a cluster (first steps chosen on PET-OMat-S v1.0.0, corrected to them), in the DFT code, 6 runs (65 to 66 atoms): 237 to 1,236 s each on 8 vCPUs (Intel Xeon).", "r²SCAN+rVV10 points that relax a cluster (first steps chosen on PET-MAD-S v1.6.0, corrected to them), in the DFT code (66 atoms): 700 s on 8 vCPUs (AMD EPYC).", "r²SCAN+rVV10 points that relax a cluster (first steps chosen on PET-OMat-S v1.0.0, corrected to them), in the DFT code (66 atoms): 541 s on 8 vCPUs (AMD EPYC).", "r²SCAN+rVV10 points that relax a cluster, with the search for lower states (first steps chosen on PET-MAD-S v1.6.0, corrected to them), in the DFT code, 2 runs (65 to 66 atoms): 323 to 1,941 s each on 16 vCPUs (AMD EPYC, AMD EPYC 9755).", "r²SCAN+rVV10 points that relax a cluster, with the search for lower states (first steps chosen on PET-OMat-S v1.0.0, corrected to them), in the DFT code, 2 runs (65 to 66 atoms): 564 to 867 s each on 16 vCPUs (AMD EPYC, Intel Xeon).", "RPBE points that relax a cluster, with the search for lower states (first steps chosen on PET-OMat-S v1.0.0, corrected to them), in the DFT code, 2 runs (65 to 66 atoms): 222 to 1,309 s each on 16 vCPUs (AMD EPYC, Intel Xeon).", "PBEsol points that relax a cluster, with the search for lower states (first steps chosen on PET-OMat-S v1.0.0, corrected to them), in the DFT code, 2 runs (65 to 66 atoms): 248 to 817 s each on 16 vCPUs (AMD EPYC, Intel Xeon 6975P-C).", "r²SCAN+rVV10 single points of a cluster lifted off its slab, with the search for lower states, in the DFT code (2 atoms): 221 s on 8 vCPUs (AMD EPYC 9755).", "r²SCAN+rVV10 relaxation of a bulk metal in the DFT code, 2 runs (1 to 2 atoms): 8 to 12 s each on 8 vCPUs (AMD EPYC).", "r²SCAN+rVV10 relaxation of a clean slab (64 atoms): 299 s on 16 vCPUs (AMD EPYC).", "test of whether clusters break a slab's bonds, on the learned potential PET-MAD-S v1.6.0 (68 atoms): 231 s on 4 vCPUs (AMD EPYC).", "test of whether clusters break a slab's bonds, on the learned potential PET-OMat-S v1.0.0 (68 atoms): 96 s on 4 vCPUs (AMD EPYC).", "RPBE relaxation of a bulk metal in the DFT code, 2 runs (1 to 2 atoms): 6 to 9 s each on 8 vCPUs (AMD EPYC).", "RPBE relaxation of a clean slab, 2 runs (64 atoms): 15 to 170 s each on 16 vCPUs (AMD EPYC).", "PBEsol relaxation of a bulk metal in the DFT code, 2 runs (1 to 2 atoms): 7 to 9 s each on 8 vCPUs (AMD EPYC).", "PBEsol relaxation of a clean slab, 2 runs (64 atoms): 14 to 159 s each on 16 vCPUs (AMD EPYC).", "r²SCAN+rVV10 single point of a clean slab, with the search for lower states, in the DFT code (64 atoms): 285 s on 16 vCPUs (AMD EPYC).", "r²SCAN+rVV10 states of a free atom in the DFT code (1 atoms): 146 s on 8 vCPUs (AMD EPYC).", "RPBE single point of a clean slab, with the search for lower states, in the DFT code (64 atoms): 152 s on 16 vCPUs (AMD EPYC).", "RPBE states of a free atom in the DFT code (1 atoms): 65 s on 8 vCPUs (AMD EPYC).", "PBEsol single point of a clean slab, with the search for lower states, in the DFT code (64 atoms): 147 s on 16 vCPUs (AMD EPYC).", "PBEsol states of a free atom in the DFT code (1 atoms): 24 s on 8 vCPUs (AMD EPYC)."]}